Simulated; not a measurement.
{"formula": "FrSnBr3", "space_group": "Pm-3m", "property": "Bader charges", "method": {"name": "r²SCAN+rVV10, with Bader's analysis of the density", "program": "our DFT code", "known_error": "In our tests on over 100 crystals, our DFT code's and VASP's mean charges of an element differed by 0.01 e in the median, and by about 0.3 e at most, in perchlorates, where our DFT code's match a calculation with all the electrons."}, "notes": ["A Bader charge is not an oxidation state: in a salt it's usually smaller, and in an alloy it also counts how the atoms share the space.", "Our own script averages the atoms' charges, and gives any maximum of the density on a bond between two like atoms of a non-metal or metalloid to those atoms.", "The values leave out spin–orbit coupling.", "The remaining notes are on the crystal's structure and ground state.", "Nearly all the compounds of Fr from which the hull is built are copies of like elements' compounds, so a missing competing phase is likelier than usual.", "The ground state's two gaps alone don't show whether spin–orbit coupling has inverted the bands.", "With spin–orbit coupling a gap in r²SCAN+rVV10 is usually too narrow, unless the bands are inverted, so it needn't be nearer the real one than the gap without."], "caution": "The crystal's structure or ground state is in some doubt; see the notes after the results.", "structure": {"cell": {"a": 5.784}, "sites": [["Fr", "1a", 0, 0, 0], ["Sn", "1b", 0.5, 0.5, 0.5], ["Br", "3c", 0, 0.5, 0.5]], "relaxed_in": "r²SCAN+rVV10", "starting_structure": "a guess, made by putting other elements into another crystal's structure, with its cell estimated from like compounds, by learned potentials and a fit to DFT's volumes"}, "values": {"mean_charges_e": {"Fr": 0.88, "Sn": 1.18, "Br": -0.69}, "mean_basin_volumes_Å3": {"Fr": 47.4, "Sn": 21.9, "Br": 41.1}}, "ground_state": {"method": "r²SCAN+rVV10", "program": "our DFT code", "energy_above_hull_meV_per_atom": 0, "magnetic_order": "none"}, "notes_on_the_results": {"notes": ["The remaining notes are on the crystal's structure and ground state.", "In r²SCAN+rVV10, a gap as narrow as this crystal's is often half the real one, or less."]}, "run_times": {"this_property": ["Our DFT code, r²SCAN+rVV10 single point with Bader charges (5 atoms, 256 k-points): 16 s on 4 vCPUs (Intel Xeon)."]}}